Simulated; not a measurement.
{"property": "nucleation of a metal on a surface: a small cluster, flat against heaped", "metal": "Ir", "atoms": 5, "substrate": "a free monolayer of MoS₂, with one top S in 16 missing", "series": ["Ir clusters on a free monolayer of MoS₂, with one top S in 16 missing, by the number of atoms", "Clusters of 5 atoms on a free monolayer of MoS₂, with one top S in 16 missing, by the metal", "Clusters of 5 Ir atoms, by the substrate"], "slab": "The sheet has the bulk crystal's lattice, and one atom is held so that it can't drift. Its cell has 47 atoms.", "method": "Plane-wave PAW DFT, with a dipole correction, a 2×2 k-mesh and 0.03 eV of Gaussian smearing, from which the energies are extrapolated to none. r²SCAN+rVV10 (cutoff 570 eV) chose the structures. PBEsol (420 eV) and rev-vdW-DF2 (420 eV) relaxed those again wherever they give a value, with no wider search. All are on r²SCAN+rVV10's lattice. In the DFT code each final energy had a search for lower electronic states with collinear spins, which doesn't try every magnetic order. There is no spin–orbit, zero-point or thermal term, and no vibrations were calculated. The free atom is in each method's lowest state, which needn't be the real atom's.", "search": "The learned potentials PET-MAD-S v1.6.0 and PET-OMat-S v1.0.0 (with D3) and a third one relaxed 470 random, grown and altered starts, and any that split or came within 4.3 Å of its periodic image was dropped. r²SCAN+rVV10 at 450 eV on a 1×1 k-mesh shifted off Γ began to relax 26 of their low structures, and went on with 6, of which 4 had the full settings. A potential also chose some of the relaxations' steps, but every structure here ends on DFT's own forces (at most 0.06 eV/Å, or 0.08 in the other relaxed methods).", "definitions": "A cluster is heaped if an atom sits on top of others, or stands over 1.2 Å above one and clearly further from the slab, so an upright one counts. Any other is called flat, and can be tilted, puckered or even three-dimensional. Either may be a saddle. One under which a bond of the slab has parted counts apart, as reacted. Reactions, alloying and defects weren't searched for. But for their difference, the energies are of the lower of flat and heaped, and a positive binding is a gain.", "known_errors": "This method missed our own marks against measurements. In r²SCAN+rVV10, dimers' binding on metals had a median error of 47% (0.09 eV; always guessing the measured median gives 34%), too strong in 6 of 14, with the right sign in 10 of 11 changes over 0.1 eV. Lone atoms' binding, nearly all on metals, had a median error of 26% (0.53 eV; always guessing the measured median gives 15%), too strong in 21 of 26, with the right sign in 48 of 62 changes over 0.1 eV. Whether the flat cluster of six is the lower gave the observed wetting in 50 of 59 pairs, and wrongly said 'wets' in 9 and 'does not wet' in 0, while guessing that metals alone are wetted gets 50. No nitride, silica or passivated face was among these. A search of twice the effort from another seed, on 25 random pairs of this sort, ended over 0.1 eV lower for 8 of 129 structures and as much higher for 1 (by at most 1.2 eV, or 11% of that one's binding against free atoms). It found 6 forms that the first hadn't, and missed 3. With a denser mesh (and a metal one layer thicker) or a wider sheet, the binding per atom of 12 clusters of four against free atoms moved by at most 0.09 eV (2%). Heaped less flat moved by at most 0.11 eV (10% of its mean size), but for one case whose new search missed the lowest heap, by 2.0 eV.", "doubts": ["The lone adatom sits in the cell's one vacancy, so a binding against lone adatoms or smaller clusters sets one cluster on one vacancy against parts that each have their own. It's far weaker than the binding of an atom that arrives over the perfect sheet, and a negative value doesn't mean that the atoms repel.", "Some of these results are doubtful; see the notes after them."], "energies_eV": {"heaped less flat, for the whole cluster (positive if flat is lower)": {"r²SCAN+rVV10": -1.87, "PBEsol": -1.2, "rev-vdW-DF2": -1.84}, "binding per atom, against lone adatoms": {"r²SCAN+rVV10": -0.15, "PBEsol": -0.02, "rev-vdW-DF2": -0.09}, "binding of the last atom, against a lone adatom": {"r²SCAN+rVV10": -0.81, "PBEsol": -0.88, "rev-vdW-DF2": -0.79}, "energy per atom over the bulk metal": {"r²SCAN+rVV10": 2.28, "PBEsol": 2.23, "rev-vdW-DF2": 2.16}, "binding per atom, against free atoms": {"r²SCAN+rVV10": 5.3, "PBEsol": 6.14, "rev-vdW-DF2": 5.55}, "binding against two clusters, of 3 and 2 atoms": {"r²SCAN+rVV10": 0.45, "PBEsol": 0.04, "rev-vdW-DF2": 0.46}}, "agreement_on_the_sign": {"heaped less flat, for the whole cluster (positive if flat is lower)": "all 3 methods agree", "binding per atom, against lone adatoms": "too close to tell, as a value is within 0.04 eV of zero"}, "reacted_over_the_lowest_intact_in_r²SCAN+rVV10_eV": -0.08, "structures_in_r²SCAN+rVV10": {"surface_cell_ang": [[12.69, 0.0], [-6.35, 10.99]], "flat": {"shape": "planar", "raised_atoms": 0, "distances_between_neighbours_ang": [2.46, 2.54, 2.56, 2.67, 2.68, 2.84, 2.87], "each_atom's_nearest_in_the_slab_ang": ["S 2.37, S 2.39, Mo 2.48", "S 2.23, S 2.40", "S 2.25, S 2.36", "S 2.15, S 2.33, S 2.34", "S 2.20, S 2.32, S 2.38"], "heights_over_the_clean_slab's_highest_atom_but_H_ang": [0.81, 1.19, 1.15, 1.21, 1.27], "largest_move_of_a_slab_atom_but_H_ang": 0.25, "bader_charge_e": 0.08, "atoms'_Hirshfeld_moments_muB": [0.0, 0.1, 0.1, 0.3, 0.3], "moment_of_the_cell_muB": 1.0, "highest_filled_and_lowest_empty_level_on_the_mesh_from_the_vacuum_eV": [-5.19, -4.92], "binding_within_the_cluster_lifted_off_and_frozen_eV": 15.17, "binding_of_that_frozen_cluster_to_the_slab_eV": 9.46, "distance_to_its_periodic_image_ang": 7.3, "atoms_from_its_middle_ang": ["Ir -0.58 -2.68 -0.32", "Ir 0.70 -0.52 0.07", "Ir -1.86 -0.60 0.02", "Ir 2.21 1.92 0.08", "Ir -0.47 1.88 0.14"], "nearest_slab_atoms_ang": ["S 0.89 1.13 -1.42", "S -2.30 1.26 -1.15", "S 2.54 3.97 -0.99", "S 4.14 1.20 -1.02", "S -3.79 -1.52 -1.00", "S 1.02 -4.26 -1.04", "S -0.65 3.95 -1.02", "S -2.24 -4.25 -1.00", "S 2.53 -1.55 -1.09", "Mo -0.63 -3.43 -2.68", "Mo -2.28 -0.59 -2.66", "Mo 2.57 2.14 -2.71", "Mo 0.99 -0.71 -2.74", "Mo -0.70 2.18 -2.76"]}, "heaped": {"shape": "three-dimensional", "raised_atoms": 2, "distances_between_neighbours_ang": [2.37, 2.41, 2.41, 2.51, 2.52, 2.52, 2.62, 2.62], "each_atom's_nearest_in_the_slab_ang": ["S 3.80", "S 2.29, S 2.32", "S 2.30, S 2.30", "S 3.80", "S 2.29, S 2.32"], "heights_over_the_clean_slab's_highest_atom_but_H_ang": [3.17, 1.1, 1.22, 3.17, 1.1], "largest_move_of_a_slab_atom_but_H_ang": 0.13, "bader_charge_e": 0.28, "atoms'_Hirshfeld_moments_muB": [0.9, 0.3, 0.3, 0.9, 0.3], "moment_of_the_cell_muB": 3.0, "highest_filled_and_lowest_empty_level_on_the_mesh_from_the_vacuum_eV": [-4.7, -4.38], "binding_within_the_cluster_lifted_off_and_frozen_eV": 17.75, "binding_of_that_frozen_cluster_to_the_slab_eV": 8.75, "distance_to_its_periodic_image_ang": 10.1, "atoms_from_its_middle_ang": ["Ir -1.18 -0.28 1.22", "Ir -1.25 0.95 -0.85", "Ir 0.00 -1.35 -0.73", "Ir 1.18 -0.28 1.22", "Ir 1.25 0.95 -0.85"], "nearest_slab_atoms_ang": ["S 1.55 2.95 -1.94", "S -1.55 2.95 -1.94", "S 1.59 -2.50 -1.93", "S -1.59 -2.50 -1.93", "S -3.14 0.24 -1.99", "S 3.14 0.24 -1.99", "Mo 1.58 1.16 -3.60", "Mo -1.58 1.16 -3.60", "Mo 0.00 -1.57 -3.52"]}, "reacted": {"shape": "planar", "distances_between_neighbours_ang": [2.46, 2.52, 2.53, 2.55, 2.58, 2.63, 2.67], "each_atom's_nearest_in_the_slab_ang": ["S 2.25, S 2.29", "S 2.16", "S 2.45, S 2.49, Mo 2.59", "Mo 2.57, Mo 2.66, Mo 2.75", "S 2.25, S 2.28"], "heights_over_the_clean_slab's_highest_atom_but_H_ang": [1.78, 1.74, 0.34, 0.18, 1.74], "slab_bonds_parted": {"Mo–S": 3}, "largest_move_of_a_slab_atom_but_H_ang": 2.85, "bader_charge_e": -0.01, "atoms'_Hirshfeld_moments_muB": [0.2, 0.2, 0.2, 0.1, 0.2], "moment_of_the_cell_muB": 1.0, "highest_filled_and_lowest_empty_level_on_the_mesh_from_the_vacuum_eV": [-5.32, -4.85], "distance_to_its_periodic_image_ang": 7.6, "atoms_from_its_middle_ang": ["Ir 0.61 0.38 0.63", "Ir -0.59 2.53 0.58", "Ir -0.40 -1.63 -0.81", "Ir -1.35 0.71 -0.98", "Ir 1.74 -1.99 0.58"], "nearest_slab_atoms_ang": ["S -0.01 3.53 -1.24", "S 1.64 0.88 -1.31", "S 3.12 -1.92 -1.20", "S -0.23 -1.50 1.62", "S -2.84 -1.87 -1.24", "Mo 0.06 1.74 -2.86", "Mo -1.55 -0.96 -3.04", "Mo -3.10 1.77 -2.82", "Mo 0.02 -3.66 -2.79", "Mo 1.57 -0.98 -2.79", "S 1.60 -4.57 -1.20", "S -1.49 -4.59 -1.20", "S -4.58 0.85 -1.19", "S -3.10 3.57 -1.22"]}}, "lone_adatom": {"binding_against_the_free_atom_eV": {"r²SCAN+rVV10": 5.45, "PBEsol": 6.16, "rev-vdW-DF2": 5.64}, "in_r²SCAN+rVV10": {"each_atom's_nearest_in_the_slab_ang": ["Mo 2.51, Mo 2.60, Mo 2.60"], "heights_over_the_clean_slab's_highest_atom_but_H_ang": [0.18], "largest_move_of_a_slab_atom_but_H_ang": 0.12, "bader_charge_e": -0.3, "atoms'_Hirshfeld_moments_muB": [0.8], "moment_of_the_cell_muB": 1.0, "highest_filled_and_lowest_empty_level_on_the_mesh_from_the_vacuum_eV": [-5.54, -5.0]}}, "free_atom's_unpaired_electrons": {"r²SCAN+rVV10": 3.0, "PBEsol": 3.0, "rev-vdW-DF2": 3.0, "HSE06+D3(BJ)": 3.0}, "bulk_metal_cohesive_energy_eV": {"r²SCAN+rVV10": 7.58, "PBEsol": 8.38, "rev-vdW-DF2": 7.71}, "clean_slab_in_r²SCAN+rVV10": {"band_edges_from_the_vacuum_on_a_3x3_mesh_through_Gamma_eV": [-6.02, -4.85]}, "other_runs": "Those of the lone adatom, the clean slab and the other references are in this pair's record of two atoms, and each smaller cluster's in its own.", "notes_on_the_results": {"doubts": ["With 5 Ir a reacted structure lies lower in r²SCAN+rVV10, so the intact ones that the energies use are only metastable.", "The program questioned the state or energy of the flat cluster of 4 in HSE06+D3(BJ) (unconfirmed_state)."]}, "run_times": ["relaxations with a learned potential, and not DFT, 5 runs (52 atoms): 1 to 20 s each on one shared H100.", "search for a cluster's structures on the learned potential PET-MAD-S v1.6.0 (52 atoms): 297 s on 8 vCPUs (AMD EPYC).", "search for a cluster's structures on the learned potential PET-OMat-S v1.0.0 (52 atoms): 287 s on 8 vCPUs (AMD EPYC).", "r²SCAN+rVV10 points of a first look at a cluster, in the DFT code, 14 runs (52 atoms): 93 to 463 s each on 8 vCPUs (AMD EPYC, Intel Xeon).", "r²SCAN+rVV10 points of a first look at a cluster (first steps chosen on PET-MAD-S v1.6.0, corrected to them), in the DFT code, 7 runs (52 atoms): 154 to 313 s each on 8 vCPUs (AMD EPYC, Intel Xeon).", "r²SCAN+rVV10 points of a first look at a cluster (first steps chosen on PET-OMat-S v1.0.0, corrected to them), in the DFT code, 5 runs (52 atoms): 160 to 560 s each on 8 vCPUs (Intel Xeon).", "r²SCAN+rVV10 points that relax a cluster (first steps chosen on PET-MAD-S v1.6.0, corrected to them), in the DFT code, 2 runs (52 atoms): 42 to 310 s each on 8 vCPUs (AMD EPYC, Intel Xeon).", "r²SCAN+rVV10 points that relax a cluster, in the DFT code, 4 runs (52 atoms): 66 to 305 s each on 8 vCPUs (AMD EPYC, Intel Xeon).", "r²SCAN+rVV10 points that relax a cluster, with the search for lower states, in the DFT code, 2 runs (52 atoms): 720 to 829 s each on 16 vCPUs (AMD EPYC, Intel Xeon).", "r²SCAN+rVV10 points that relax a cluster, with the search for lower states (first steps chosen on PET-MAD-S v1.6.0, corrected to them), in the DFT code, 2 runs (52 atoms): 840 to 1,139 s each on 16 vCPUs (Intel Xeon).", "PBEsol points that relax a cluster, with the search for lower states (first steps chosen on PET-MAD-S v1.6.0, corrected to them), in the DFT code, 2 runs (52 atoms): 129 to 348 s each on 16 vCPUs (AMD EPYC).", "rev-vdW-DF2 points that relax a cluster, with the search for lower states (first steps chosen on PET-MAD-S v1.6.0, corrected to them), in the DFT code, 2 runs (52 atoms): 106 to 305 s each on 16 vCPUs (AMD EPYC, Intel Xeon).", "r²SCAN+rVV10 single points of a cluster lifted off its slab, with the search for lower states, in the DFT code, 2 runs (5 atoms): 369 to 387 s each on 8 vCPUs (AMD EPYC)."]}